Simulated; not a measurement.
{"material": "Fm-3m PbS(100) on Pmn2₁ Cu₂HgSiSe₄(010)", "family": "junctions of semiconductors and insulators", "design": {"substrate": "Cu2HgSiSe4", "film": "PbS", "fit": 1}, "method": "One abrupt interface between two stoichiometric slabs in vacuum, at 0 K, with the film strained to the substrate. Indices are on the axes of each space group's standard setting. Each crystal was relaxed beforehand in r²SCAN+rVV10 in VASP. The learned potential PET-MAD ranked its faces and endings, and with D3 chose the arrangement, and but for magnetic metals and some other magnets set the film's thinning and inner displacements and each slab's far face, which DFT holds as they are. r²SCAN+rVV10 in our DFT code (PAW, 480 eV, dipole correction) relaxed up to 6 Å on each side of the interface, and the same atoms of each slab alone, for up to three pairs of endings. The values are those of the pair with the highest work of separation less the cost of its two cuts, which is the potential's less what the bare slabs gain in DFT. Band edges are those of the unstrained bulk crystals in HSE06, plus any spin–orbit shift, lined up by the atoms' potentials in each slab's middle, and followed to the interface along any field there. The spin–orbit shifts of Cu₂HgSiSe₄ and PbS are HSE06's own, on that build. They're how far the whole zone's edges move, against the mean potential, when the coupling is turned on.", "check_against_measurements": {"summary": "The valence offsets were compared with published measurements on 103 pairs, whatever face was measured, and the conduction offsets on 40, many of them derived from measured gaps. They were 0.91 and 0.93 eV off (root mean square). Half of the valence offsets were within 0.38 eV, but 19 missed by over 1 eV, and the worst by 3.9 eV. Sorted afterwards, those with a face that is said to be made neutral by a partly filled plane, or with a warning of a field, did no better than predicting no change, and those with a gap of over 6 eV were about 1.2 eV off. The work and the dipole are unchecked. About a fifth of the library was added after this comparison: most of its magnets, ordered alloys and semimetals, every crystal of over 24 atoms, and those with Pr, Nd or a noble gas.", "properties": {"valence offset": {"bar": "missed, with a mean error in a change of 0.92 eV, against a bar of 0.35 and 1.76 for predicting no change", "least_change_taken_as_resolved": "0.95 eV"}, "conduction offset": {"bar": "missed, with a mean error in a change of 0.70 eV, against a bar of 0.35 and 1.42 for predicting no change", "least_change_taken_as_resolved": "0.95 eV"}}}, "known_limit": "Our DFT code often warns that a k-mesh, which is shifted off Γ, lacks the crystal's symmetry. For 107 bulk crystals with that warning, the HSE06 gaps were within 0.1 eV of VASP's. Its effect on the slabs is untested.", "warnings": ["Nothing tests how far the two crystals would react in time, or whether this interface could be grown. Other faces, endings or oxygen contents can give very different values."], "caution": "Some of these results are doubtful; see the notes after them.", "substrate": {"formula": "Cu2HgSiSe4", "space_group": "Pmn2_1", "lattice_lengths_A": [8.003, 6.772, 6.574], "face": "(010)", "cells_in_the_ending": 1, "outer_planes_before_relaxing": "Cu₂Se₂, SiSe at 1.0 Å, HgSe at 1.3 Å", "on_the_relaxed_bare_face": "each element's outermost atom lies at a depth of 0.0 Å for Se, 0.9 Å for Cu, 1.2 Å for Si and 1.3 Å for Hg", "hse06_gap_eV": 1.01, "r2scan_rvv10_gap_without_spin_orbit_coupling_eV": 0.31, "spin_orbit_coupling_included": true, "bare_ionisation_energy_eV": 5.5, "bare_electron_affinity_eV": 4.49}, "film": {"formula": "PbS", "space_group": "Fm-3m", "lattice_lengths_A": [5.944, 5.944, 5.944], "face": "(100)", "cells_in_the_ending": 1, "outer_planes_before_relaxing": "PbS, PbS at 3.0 Å", "on_the_relaxed_bare_face": "each element's outermost atom lies at a depth of 0.0 Å for Pb and 0.0 Å for S", "note": "The lattice lengths are the unstrained crystal's, and the bare levels the strained film's.", "hse06_gap_eV": 0.3, "r2scan_rvv10_gap_without_spin_orbit_coupling_eV": 0.59, "spin_orbit_coupling_included": true, "bare_ionisation_energy_eV": 4.41, "bare_electron_affinity_eV": 4.11}, "fit": "6 cells of PbS(100) on 2 of Cu₂HgSiSe₄(010), with [011] along [100], in 105.2 Å² and 224 atoms; the film is strained by +4.3% and −4.8% in the plane and +0.2% along its normal", "values": {"valence_offset_eV": 1.14, "conduction_offset_eV": 0.43, "work_of_separation_J_per_m2": 0.33, "shortest_distance_across_A": 3.19, "interface_dipole_eV": 0.05, "alignment": "a broken gap (type III), with the lower conduction edge in Cu₂HgSiSe₄ and the higher valence edge in PbS"}, "standard_errors": {"valence_offset_eV": 0.2, "conduction_offset_eV": 0.2, "interface_dipole_eV": 0.2}, "definitions": {"valence_offset_eV": "The film's valence edge less the substrate's.", "conduction_offset_eV": "The film's conduction edge less the substrate's.", "work_of_separation_J_per_m2": "The energy to part the interface into two relaxed slabs, with the film still strained.", "shortest_distance_across_A": "The shortest distance between an atom of the substrate and one of the film.", "interface_dipole_eV": "How far joining raises the film's levels against the substrate's, from where a common vacuum level puts them.", "standard_errors": "Rough allowances for tied endings, a field in a slab, charge in r²SCAN's bands or a semimetal's gap on the k-mesh. They aren't statistical, and leave out the method's own error."}, "search": ["the learned potential PET-MAD, with D3's dispersion, relaxed 32 placings, and has a work of separation of 0.38 J/m² for this one", "Cu₂HgSiSe₄ ends, before relaxing and in one cell of its face, in Cu₂Se₂, SiSe at 1.0 Å, HgSe at 1.3 Å", "PbS ends, before relaxing and in one cell of its face, in PbS, PbS at 3.0 Å"], "other_endings": [], "bonding": "shortest distance across 3.19 Å (Pb–Se, the film's atom first); contacts within 1.17 times their covalent radii and 0.7 Å of both atoms' shortest: none", "structure": {"cell_A": [[0.0, 8.003, 0.0], [-13.148, 0.0, 0.0], [0.0, 0.0, 64.0]], "symbols": "Se Se Cu Cu Se Si Hg Se Se Hg Si Se Cu Cu Se Se Se Se Cu Cu Se Si Hg Se Se Hg Si Se Cu Cu Se Se Se Se Cu Cu Se Si Hg Se Se Hg Si Se Cu Cu Se Se Se Se Cu Cu Se Si Hg Se Se Hg Si Se Cu Cu Se Se Se Se Cu Cu Se Si Hg Se Se Hg Si Se Cu Cu Se Se Se Se Cu Cu Se Si Hg Se Se Hg Si Se Cu Cu Se Se Se Se Cu Cu Se Si Hg Se Se Hg Si Se Cu Cu Se Se Se Se Cu Cu Se Si Hg Se Se Hg Si Se Cu Cu Se Se Pb S Pb S Pb S Pb S Pb S Pb S Pb S Pb S Pb S Pb S Pb S Pb S Pb S Pb S Pb S Pb S Pb S Pb S Pb S Pb S Pb S Pb S Pb S Pb S Pb S Pb S Pb S Pb S Pb S Pb S Pb S Pb S Pb S Pb S Pb S Pb S Pb S Pb S Pb S Pb S Pb S Pb S Pb S Pb S Pb S Pb S Pb S Pb S", "substrate_atoms": 128, "positions_from_the_learned_potential_A": [[-5.67, 2.2, 7.63], [-5.67, 5.8, 7.63], [-3.51, 2.07, 8.5], [-3.51, 5.92, 8.5], [-2.19, 4.0, 8.36], [-6.49, 4.0, 8.76], [-13.02, 0.01, 8.92], [-2.58, 8.0, 9.06], [-5.96, 4.0, 11.01], [-3.28, 4.0, 10.89], [-3.24, 8.0, 11.25], [-5.53, 8.0, 11.44], [-6.57, 2.01, 12.19], [-6.57, 5.99, 12.19], [-2.38, 1.81, 12.32], [-2.38, 6.19, 12.32], [-5.67, 2.19, 14.44], [-5.67, 5.82, 14.44], [-3.28, 1.99, 14.57], [-3.28, 6.01, 14.57], [-2.24, 4.0, 15.34], [-6.52, 4.0, 15.55], [-0.01, 0.0, 15.74], [-2.67, 0.0, 15.75], [-5.95, 4.0, 17.78], [-3.3, 4.0, 17.79], [-3.23, 0.0, 17.98], [-5.53, 0.0, 18.19], [-6.57, 2.01, 18.96], [-6.57, 5.99, 18.96], [-2.38, 1.81, 19.1], [-2.38, 6.19, 19.1], [-5.67, 2.19, 21.21], [-5.67, 5.82, 21.21], [-3.28, 1.99, 21.34], [-3.28, 6.01, 21.34], [-2.24, 4.0, 22.11], [-6.52, 4.0, 22.33], [-0.01, 0.0, 22.51], [-2.67, 0.0, 22.52], [-5.95, 4.0, 24.56], [-3.3, 4.0, 24.57], [-3.23, 0.0, 24.75], [-5.53, 0.0, 24.97], [-6.57, 2.01, 25.74], [-6.57, 5.99, 25.74], [-2.38, 1.81, 25.87], [-2.38, 6.19, 25.87], [-5.67, 2.19, 27.98], [-5.67, 5.82, 27.98], [-3.29, 1.98, 28.09], [-3.29, 6.02, 28.09], [-2.22, 4.0, 28.8], [-6.53, 4.0, 29.05], [-13.13, 0.0, 29.45], [-2.69, 0.0, 29.26], [-5.91, 3.99, 31.28], [-3.27, 4.01, 31.22], [-3.22, 0.0, 31.49], [-5.49, 7.99, 31.94], [-6.76, 1.93, 31.98], [-6.77, 6.05, 31.98], [-2.36, 1.84, 32.52], [-2.35, 6.17, 32.51], [-12.24, 2.2, 7.63], [-12.24, 5.8, 7.63], [-10.09, 2.07, 8.5], [-10.09, 5.92, 8.5], [-8.76, 4.0, 8.36], [-13.06, 4.0, 8.76], [-6.45, 0.01, 8.92], [-9.16, 8.0, 9.06], [-12.53, 4.0, 11.01], [-9.86, 4.0, 10.89], [-9.82, 8.0, 11.25], [-12.1, 8.0, 11.44], [-13.14, 2.01, 12.19], [-13.14, 5.99, 12.19], [-8.95, 1.81, 12.32], [-8.95, 6.19, 12.32], [-12.24, 2.19, 14.44], [-12.24, 5.82, 14.44], [-9.85, 1.99, 14.57], [-9.85, 6.01, 14.57], [-8.81, 4.0, 15.34], [-13.1, 4.0, 15.55], [-6.58, 0.0, 15.74], [-9.24, 0.0, 15.75], [-12.53, 4.0, 17.78], [-9.87, 4.0, 17.79], [-9.81, 0.0, 17.98], [-12.1, 0.0, 18.19], [-13.14, 2.01, 18.96], [-13.14, 5.99, 18.96], [-8.95, 1.81, 19.1], [-8.95, 6.19, 19.1], [-12.24, 2.19, 21.21], [-12.24, 5.82, 21.21], [-9.85, 1.99, 21.34], [-9.85, 6.01, 21.34], [-8.81, 4.0, 22.11], [-13.1, 4.0, 22.33], [-6.58, 0.0, 22.51], [-9.24, 0.0, 22.52], [-12.53, 4.0, 24.56], [-9.87, 4.0, 24.57], [-9.81, 0.0, 24.75], [-12.1, 0.0, 24.97], [-13.14, 2.01, 25.74], [-13.14, 5.99, 25.74], [-8.95, 1.81, 25.87], [-8.95, 6.19, 25.87], [-12.24, 2.19, 27.98], [-12.24, 5.82, 27.98], [-9.86, 1.97, 28.1], [-9.86, 6.03, 28.1], [-8.81, 4.0, 28.81], [-13.09, 4.0, 29.05], [-6.56, 0.0, 29.38], [-9.24, 8.0, 29.29], [-12.46, 4.0, 31.25], [-9.78, 4.01, 31.27], [-9.76, 0.0, 31.52], [-11.99, 8.0, 32.08], [-0.16, 1.87, 31.76], [-0.15, 6.13, 31.74], [-8.99, 1.85, 32.63], [-8.99, 6.16, 32.63], [-8.83, 7.97, 56.37], [-11.01, 5.97, 56.33], [-11.02, 5.97, 53.55], [-8.82, 7.97, 53.6], [-8.83, 7.97, 50.45], [-11.02, 5.97, 50.45], [-11.02, 5.97, 47.47], [-8.83, 7.97, 47.47], [-8.83, 7.97, 44.49], [-11.02, 5.97, 44.49], [-11.02, 5.97, 41.51], [-8.83, 7.97, 41.51], [-8.83, 7.98, 38.43], [-11.02, 5.97, 38.38], [-10.9, 5.99, 35.53], [-8.89, 7.98, 35.72], [-4.44, 7.97, 56.37], [-6.63, 5.97, 56.33], [-6.63, 5.97, 53.55], [-4.44, 7.97, 53.6], [-4.44, 7.97, 50.45], [-6.63, 5.97, 50.45], [-6.63, 5.97, 47.47], [-4.44, 7.97, 47.47], [-4.44, 7.97, 44.49], [-6.63, 5.97, 44.49], [-6.63, 5.97, 41.51], [-4.44, 7.97, 41.51], [-4.45, 7.98, 38.42], [-6.63, 5.97, 38.34], [-6.52, 5.98, 35.5], [-4.5, 7.98, 35.64], [-0.06, 7.97, 56.37], [-2.24, 5.97, 56.33], [-2.25, 5.97, 53.55], [-0.05, 7.97, 53.6], [-0.06, 7.97, 50.45], [-2.25, 5.97, 50.45], [-2.25, 5.97, 47.47], [-0.06, 7.97, 47.47], [-0.06, 7.97, 44.49], [-2.25, 5.97, 44.49], [-2.25, 5.97, 41.51], [-0.06, 7.97, 41.51], [-0.05, 7.98, 38.42], [-2.25, 5.98, 38.52], [-2.16, 5.98, 35.65], [-0.15, 7.98, 35.65], [-8.83, 3.97, 56.37], [-11.01, 1.97, 56.33], [-11.02, 1.97, 53.55], [-8.82, 3.97, 53.6], [-8.83, 3.97, 50.45], [-11.02, 1.97, 50.45], [-11.02, 1.97, 47.47], [-8.83, 3.97, 47.47], [-8.83, 3.97, 44.49], [-11.02, 1.97, 44.49], [-11.02, 1.97, 41.51], [-8.83, 3.97, 41.51], [-8.83, 3.98, 38.39], [-11.02, 1.99, 38.38], [-10.9, 1.97, 35.53], [-8.89, 3.98, 35.63], [-4.44, 3.97, 56.37], [-6.63, 1.97, 56.33], [-6.63, 1.97, 53.55], [-4.44, 3.97, 53.6], [-4.44, 3.97, 50.45], [-6.63, 1.97, 50.45], [-6.63, 1.97, 47.47], [-4.44, 3.97, 47.47], [-4.44, 3.97, 44.49], [-6.63, 1.97, 44.49], [-6.63, 1.97, 41.51], [-4.44, 3.97, 41.51], [-4.46, 3.98, 38.4], [-6.63, 1.98, 38.34], [-6.51, 1.97, 35.5], [-4.53, 3.98, 35.58], [-0.06, 3.97, 56.37], [-2.24, 1.97, 56.33], [-2.25, 1.97, 53.55], [-0.05, 3.97, 53.6], [-0.06, 3.97, 50.45], [-2.25, 1.97, 50.45], [-2.25, 1.97, 47.47], [-0.06, 3.97, 47.47], [-0.06, 3.97, 44.49], [-2.25, 1.97, 44.49], [-2.25, 1.97, 41.51], [-0.06, 3.97, 41.51], [-0.05, 3.97, 38.39], [-2.25, 1.98, 38.53], [-2.16, 1.97, 35.66], [-0.13, 3.98, 35.58]], "relaxed_positions_A": [[-5.67, 2.2, 7.63], [-5.67, 5.8, 7.63], [-3.51, 2.07, 8.5], [-3.51, 5.92, 8.5], [-2.19, 4.0, 8.36], [-6.49, 4.0, 8.76], [-13.02, 0.01, 8.92], [-2.58, 8.0, 9.06], [-5.96, 4.0, 11.01], [-3.28, 4.0, 10.89], [-3.24, 8.0, 11.25], [-5.53, 8.0, 11.44], [-6.57, 2.01, 12.19], [-6.57, 5.99, 12.19], [-2.38, 1.81, 12.32], [-2.38, 6.19, 12.32], [-5.67, 2.19, 14.44], [-5.67, 5.82, 14.44], [-3.28, 1.99, 14.57], [-3.28, 6.01, 14.57], [-2.24, 4.0, 15.34], [-6.52, 4.0, 15.55], [-0.01, 0.0, 15.74], [-2.67, 0.0, 15.75], [-5.95, 4.0, 17.78], [-3.3, 4.0, 17.79], [-3.23, 0.0, 17.98], [-5.53, 0.0, 18.19], [-6.57, 2.01, 18.96], [-6.57, 5.99, 18.96], [-2.38, 1.81, 19.1], [-2.38, 6.19, 19.1], [-5.67, 2.19, 21.21], [-5.67, 5.82, 21.21], [-3.28, 1.99, 21.34], [-3.28, 6.01, 21.34], [-2.24, 4.0, 22.11], [-6.52, 4.0, 22.33], [-0.01, 0.0, 22.51], [-2.67, 0.0, 22.52], [-5.95, 4.0, 24.56], [-3.3, 4.0, 24.57], [-3.23, 0.0, 24.75], [-5.53, 0.0, 24.97], [-6.57, 2.01, 25.74], [-6.57, 5.99, 25.74], [-2.38, 1.81, 25.87], [-2.38, 6.19, 25.87], [-5.67, 2.19, 27.98], [-5.67, 5.82, 27.98], [-3.29, 1.98, 28.1], [-3.29, 6.02, 28.1], [-2.22, 4.0, 28.81], [-6.53, 4.0, 29.07], [-13.1, 0.0, 29.43], [-2.66, -0.0, 29.24], [-5.9, 4.0, 31.29], [-3.23, 4.0, 31.27], [-3.21, 0.0, 31.46], [-5.5, 8.0, 31.93], [-6.77, 1.94, 31.97], [-6.77, 6.06, 31.98], [-2.38, 1.83, 32.54], [-2.38, 6.18, 32.54], [-12.24, 2.2, 7.63], [-12.24, 5.8, 7.63], [-10.09, 2.07, 8.5], [-10.09, 5.92, 8.5], [-8.76, 4.0, 8.36], [-13.06, 4.0, 8.76], [-6.45, 0.01, 8.92], [-9.16, 8.0, 9.06], [-12.53, 4.0, 11.01], [-9.86, 4.0, 10.89], [-9.82, 8.0, 11.25], [-12.1, 8.0, 11.44], [-13.14, 2.01, 12.19], [-13.14, 5.99, 12.19], [-8.95, 1.81, 12.32], [-8.95, 6.19, 12.32], [-12.24, 2.19, 14.44], [-12.24, 5.82, 14.44], [-9.85, 1.99, 14.57], [-9.85, 6.01, 14.57], [-8.81, 4.0, 15.34], [-13.1, 4.0, 15.55], [-6.58, 0.0, 15.74], [-9.24, 0.0, 15.75], [-12.53, 4.0, 17.78], [-9.87, 4.0, 17.79], [-9.81, 0.0, 17.98], [-12.1, 0.0, 18.19], [-13.14, 2.01, 18.96], [-13.14, 5.99, 18.96], [-8.95, 1.81, 19.1], [-8.95, 6.19, 19.1], [-12.24, 2.19, 21.21], [-12.24, 5.82, 21.21], [-9.85, 1.99, 21.34], [-9.85, 6.01, 21.34], [-8.81, 4.0, 22.11], [-13.1, 4.0, 22.33], [-6.58, 0.0, 22.51], [-9.24, 0.0, 22.52], [-12.53, 4.0, 24.56], [-9.87, 4.0, 24.57], [-9.81, 0.0, 24.75], [-12.1, 0.0, 24.97], [-13.14, 2.01, 25.74], [-13.14, 5.99, 25.74], [-8.95, 1.81, 25.87], [-8.95, 6.19, 25.87], [-12.24, 2.19, 27.98], [-12.24, 5.82, 27.98], [-9.86, 1.98, 28.11], [-9.86, 6.02, 28.11], [-8.81, 4.0, 28.82], [-13.09, 4.0, 29.08], [-6.53, 0.0, 29.4], [-9.22, 8.0, 29.26], [-12.43, 4.0, 31.27], [-9.72, 4.0, 31.33], [-9.75, -0.0, 31.5], [-12.03, 8.0, 31.99], [-0.17, 1.91, 31.84], [-0.17, 6.09, 31.83], [-8.99, 1.82, 32.65], [-8.99, 6.18, 32.65], [-8.83, 7.97, 56.37], [-11.01, 5.98, 56.32], [-11.02, 5.98, 53.55], [-8.82, 7.98, 53.59], [-8.83, 7.98, 50.44], [-11.02, 5.98, 50.44], [-11.02, 5.98, 47.46], [-8.83, 7.98, 47.46], [-8.83, 7.98, 44.48], [-11.02, 5.98, 44.48], [-11.02, 5.98, 41.5], [-8.83, 7.98, 41.5], [-8.8, 7.98, 38.45], [-11.04, 5.98, 38.38], [-10.91, 5.99, 35.57], [-8.89, 7.98, 35.72], [-4.45, 7.97, 56.37], [-6.63, 5.98, 56.32], [-6.64, 5.98, 53.55], [-4.44, 7.98, 53.59], [-4.45, 7.98, 50.44], [-6.64, 5.98, 50.44], [-6.64, 5.98, 47.46], [-4.45, 7.98, 47.46], [-4.45, 7.98, 44.48], [-6.64, 5.98, 44.48], [-6.64, 5.98, 41.5], [-4.45, 7.98, 41.5], [-4.43, 7.98, 38.46], [-6.65, 5.98, 38.33], [-6.49, 5.99, 35.53], [-4.49, 7.98, 35.64], [-0.07, 7.97, 56.37], [-2.25, 5.98, 56.32], [-2.26, 5.98, 53.55], [-0.06, 7.98, 53.59], [-0.07, 7.98, 50.44], [-2.26, 5.98, 50.44], [-2.26, 5.98, 47.46], [-0.07, 7.98, 47.46], [-0.07, 7.98, 44.48], [-2.26, 5.98, 44.48], [-2.26, 5.98, 41.5], [-0.07, 7.98, 41.5], [-0.02, 7.98, 38.46], [-2.27, 5.98, 38.52], [-2.14, 5.98, 35.72], [-0.14, 7.98, 35.65], [-8.83, 3.97, 56.37], [-11.01, 1.98, 56.32], [-11.02, 1.98, 53.55], [-8.82, 3.98, 53.59], [-8.83, 3.98, 50.44], [-11.02, 1.98, 50.44], [-11.02, 1.98, 47.46], [-8.83, 3.98, 47.46], [-8.83, 3.98, 44.48], [-11.02, 1.98, 44.48], [-11.02, 1.98, 41.5], [-8.83, 3.98, 41.5], [-8.8, 3.98, 38.41], [-11.04, 1.98, 38.38], [-10.9, 1.97, 35.57], [-8.89, 3.98, 35.62], [-4.45, 3.97, 56.37], [-6.63, 1.98, 56.32], [-6.64, 1.98, 53.55], [-4.44, 3.98, 53.59], [-4.45, 3.98, 50.44], [-6.64, 1.98, 50.44], [-6.64, 1.98, 47.46], [-4.45, 3.98, 47.46], [-4.45, 3.98, 44.48], [-6.64, 1.98, 44.48], [-6.64, 1.98, 41.5], [-4.45, 3.98, 41.5], [-4.43, 3.98, 38.44], [-6.65, 1.98, 38.33], [-6.49, 1.97, 35.54], [-4.52, 3.98, 35.59], [-0.07, 3.97, 56.37], [-2.25, 1.98, 56.32], [-2.26, 1.98, 53.55], [-0.06, 3.98, 53.59], [-0.07, 3.98, 50.44], [-2.26, 1.98, 50.44], [-2.26, 1.98, 47.46], [-0.07, 3.98, 47.46], [-0.07, 3.98, 44.48], [-2.26, 1.98, 44.48], [-2.26, 1.98, 41.5], [-0.07, 3.98, 41.5], [-0.02, 3.98, 38.43], [-2.27, 1.98, 38.52], [-2.14, 1.97, 35.72], [-0.11, 3.98, 35.58]], "largest_force_eV_per_A": 0.019}, "notes_on_the_results": {"warnings": ["Spin–orbit coupling may close or invert PbS's gap, so its edges may be out by a few tenths of an eV.", "In r²SCAN's narrower gaps the two crystals' bands overlap, so charge that passes between them may make the offsets too small.", "The comparison with measurements had no search of the whole zone, and took every spin–orbit shift from r²SCAN, so it doesn't test how the edges of Cu₂HgSiSe₄ and PbS are found here."]}, "run_times": ["structure search with the learned potential PET-MAD and D3 (224 atoms): 527 s on 16 vCPUs (AMD EPYC).", "r²SCAN+rVV10 potentials and edges of a bulk crystal in our DFT code, 2 runs (2 to 16 atoms): 5 to 11 s each on 16 vCPUs (AMD EPYC).", "HSE06 band edges of a bulk crystal in our DFT code, 2 runs (2 to 16 atoms): 8 to 12 s each on 16 vCPUs (AMD EPYC).", "r²SCAN+rVV10 relaxation of a slab in our DFT code, 3 runs (96 to 224 atoms): 113 to 1,344 s each on 16 vCPUs (Intel Xeon).", "r²SCAN+rVV10 single point of a slab in our DFT code (224 atoms): 386 s on 60 vCPUs (Intel Xeon).", "r²SCAN+rVV10 single point of a slab in our DFT code, 2 runs (96 to 128 atoms): 74 to 414 s each on 16 vCPUs (Intel Xeon).", "HSE06 band edges of Cu₂HgSiSe₄, at listed points and over the zone, in our DFT code (16 atoms): 25 s on 16 vCPUs (AMD EPYC).", "HSE06 band edges of Cu₂HgSiSe₄ over the zone, without and with spin–orbit coupling, each started from r²SCAN, in our DFT code (16 atoms): 116 s on 16 vCPUs (Intel Xeon).", "HSE06 band edges of PbS, at listed points and over the zone, in our DFT code (2 atoms): 9 s on 16 vCPUs (AMD EPYC).", "HSE06 band edges of PbS over the zone, without and with spin–orbit coupling, each started from r²SCAN, in our DFT code (2 atoms): 54 s on 16 vCPUs (Intel Xeon)."]}